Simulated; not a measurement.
{"formula": "Co2Pt7", "space_group": "Fmmm", "property": "orbital make-up of the electronic states", "method": {"name": "r²SCAN, with Löwdin's projections of the states", "program": "our DFT code", "known_error": "In our tests on 61 crystals, our DFT code and VASP agreed within 0.05 eV on a centre and 1 point on a share nine times in ten, but another choice of orbitals often changes a share by 10 to 60% of itself, and typically moves a centre by 0.1 eV, or by 0.3 for an early metal's d and 0.7 for a metal's p."}, "notes": ["Our DFT code projects the states on free atoms' orbitals, made orthogonal by Löwdin's method, and our own script averages over energy, so counts and shares are approximate.", "A shell's centre is the mean energy of the middle 80% of its filled states, over all its element's atoms, and its marks are the means around their 10% and 90% points. Its count includes its share of the bonds, so a formally empty shell has one too.", "Energies are from the Fermi level, and states are counted down to −12 eV. A shell may have gaps between its marks, so its centre is a mean and needn't be a level. Weight in a distant band can pull a mark far out, and the centre too.", "Densities of states are of both spins, and are converged to about 5%, except beside narrow peaks and in dips. Those at the Fermi level are averaged over about 0.1 eV, so beside a steep edge they take in its tail.", "The rest of the states lies in shells that aren't named, such as most elements' outer s, or in no orbital, as between the atoms. Most metals' empty p shells aren't projected on, so their neighbours' counts and shares take in part of that weight.", "These states are calculated without spin–orbit coupling, which would split Pt 5d.", "The remaining notes are on the crystal's structure and ground state.", "r²SCAN can give a metal moments that are too large, or that the real one lacks, and can choose the wrong order."], "values": {"filled_shells": {"Co 3d": {"electrons_per_atom": 7.5, "centre_eV": -2.93, "lower_mark_eV": -5.3, "upper_mark_eV": -0.7}, "Pt 5d": {"electrons_per_atom": 9.0, "centre_eV": -3.5, "lower_mark_eV": -6.2, "upper_mark_eV": -0.9}}, "states_at_the_fermi_level_per_eV_per_atom": 0.8, "mean_states_per_eV_per_atom_in_ranges_from_the_fermi_level": {"−1.5 to 0 eV": 1.27, "−0.3 to 0 eV": 0.84, "0 to 0.3 eV": 0.75, "0 to 1.5 eV": 0.73}, "shares_at_the_fermi_level_percent": {"Pt 5d": 59, "Co 3d": 31, "the rest": 10}, "states_at_the_fermi_level_per_eV_per_atom_of_its_element": {"Co 3d": 1.1, "Pt 5d": 0.61}}, "structure": {"cell": {"a": 3.855, "b": 11.635, "c": 11.658}, "sites": [["Co", "8h", 0, 0.3316, 0], ["Pt", "4a", 0, 0, 0], ["Pt", "8i", 0, 0, 0.3358], ["Pt", "16m", 0, 0.1696, 0.159]], "relaxed_in": "r²SCAN", "starting_structure": "a guess, made by putting other elements into another crystal's structure, and relaxing or resizing it with learned potentials"}, "ground_state": {"method": "r²SCAN", "program": "our DFT code", "energy_above_hull_meV_per_atom": 0, "magnetic_order": "ferromagnetic"}, "notes_on_the_results": {"notes": ["Within 1.5 eV of the Fermi level the density of states, per eV and atom and averaged over about 0.1 eV, is highest (1.71) at −1.05 eV. Within 1.5 eV of the Fermi level it is lowest (0.28) at the upper end of that range."]}, "run_times": {"this_property": ["Our DFT code, r²SCAN single point with density of states (9 atoms, 10×10×10 k-mesh, 19×19×19 k-mesh for the density of states, spin-polarised): 2.4 min on 16 vCPUs (AMD EPYC)."]}}